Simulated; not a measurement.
{"material": "Amm2 BaTiO₃(100) on Fm-3m CaSe(100)", "family": "junctions of semiconductors and insulators", "design": {"substrate": "CaSe", "film": "BaTiO3 Amm2", "fit": 1}, "method": "One abrupt interface between two stoichiometric slabs in vacuum, at 0 K, with the film strained to the substrate. Indices are on the axes of each space group's standard setting. Each crystal was relaxed beforehand in r²SCAN+rVV10 in VASP. The learned potential PET-MAD ranked its faces and endings, and with D3 chose the arrangement, and but for magnetic metals and some other magnets set the film's thinning and inner displacements and each slab's far face, which DFT holds as they are. r²SCAN+rVV10 in our DFT code (PAW, 480 eV, dipole correction) relaxed up to 6 Å on each side of the interface, and the same atoms of each slab alone, for up to three pairs of endings. The values are those of the pair with the highest work of separation less the cost of its two cuts, which is the potential's less what the bare slabs gain in DFT. Band edges are those of the unstrained bulk crystals in HSE06, plus any spin–orbit shift from r²SCAN in VASP, lined up by the atoms' potentials in each slab's middle, and followed to the interface along any field there.", "check_against_measurements": {"summary": "The valence offsets were compared with published measurements on 103 pairs, whatever face was measured, and the conduction offsets on 40, many of them derived from measured gaps. They were 0.91 and 0.93 eV off (root mean square). Half of the valence offsets were within 0.38 eV, but 19 missed by over 1 eV, and the worst by 3.9 eV. Sorted afterwards, those with a face that is said to be made neutral by a partly filled plane, or with a warning of a field, did no better than predicting no change, and those with a gap of over 6 eV were about 1.2 eV off. The work and the dipole are unchecked. About a fifth of the library was added after this comparison: most of its magnets, ordered alloys and semimetals, every crystal of over 24 atoms, and those with Pr, Nd or a noble gas.", "properties": {"valence offset": {"bar": "missed, with a mean error in a change of 0.92 eV, against a bar of 0.35 and 1.76 for predicting no change", "least_change_taken_as_resolved": "0.95 eV"}, "conduction offset": {"bar": "missed, with a mean error in a change of 0.70 eV, against a bar of 0.35 and 1.42 for predicting no change", "least_change_taken_as_resolved": "0.95 eV"}}}, "known_limit": "Our DFT code often warns that a k-mesh, which is shifted off Γ, lacks the crystal's symmetry. For 107 bulk crystals with that warning, the HSE06 gaps were within 0.1 eV of VASP's. Its effect on the slabs is untested.", "warnings": ["Nothing tests how far the two crystals would react in time, or whether this interface could be grown. Other faces, endings or oxygen contents can give very different values."], "substrate": {"formula": "CaSe", "space_group": "Fm-3m", "lattice_lengths_A": [5.92, 5.92, 5.92], "face": "(100)", "cells_in_the_ending": 1, "outer_planes_before_relaxing": "CaSe, CaSe at 3.0 Å", "on_the_relaxed_bare_face": "each element's outermost atom lies at a depth of 0.0 Å for Se and 0.1 Å for Ca", "hse06_gap_eV": 2.85, "r2scan_rvv10_gap_without_spin_orbit_coupling_eV": 2.46, "spin_orbit_coupling_included": true, "bare_ionisation_energy_eV": 5.05, "bare_electron_affinity_eV": 2.2}, "film": {"formula": "BaTiO3", "space_group": "Amm2", "lattice_lengths_A": [3.972, 5.668, 5.683], "face": "(100)", "cells_in_the_ending": 1, "outer_planes_before_relaxing": "TiO₂, BaO at 2.0 Å", "on_the_relaxed_bare_face": "each element's outermost atom lies at a depth of 0.0 Å for O, 0.1 Å for Ti and 1.8 Å for Ba", "note": "The lattice lengths are the unstrained crystal's, and the bare levels the strained film's.", "hse06_gap_eV": 3.52, "r2scan_rvv10_gap_without_spin_orbit_coupling_eV": 2.44, "spin_orbit_coupling_included": true, "bare_ionisation_energy_eV": 7.28, "bare_electron_affinity_eV": 3.76}, "fit": "1 cell of BaTiO₃(100) on 1 of CaSe(100), with [01-1] along [011], in 17.5 Å² and 39 atoms; the film is strained by +4.5% and +4.2% in the plane and −2.6% along its normal", "values": {"valence_offset_eV": -2.45, "conduction_offset_eV": -1.78, "work_of_separation_J_per_m2": 1.51, "shortest_distance_across_A": 2.56, "interface_dipole_eV": -0.22, "alignment": "staggered (type II), with the lower conduction edge in BaTiO₃ and the higher valence edge in CaSe"}, "standard_errors": {}, "definitions": {"valence_offset_eV": "The film's valence edge less the substrate's.", "conduction_offset_eV": "The film's conduction edge less the substrate's.", "work_of_separation_J_per_m2": "The energy to part the interface into two relaxed slabs, with the film still strained.", "shortest_distance_across_A": "The shortest distance between an atom of the substrate and one of the film.", "interface_dipole_eV": "How far joining raises the film's levels against the substrate's, from where a common vacuum level puts them."}, "search": ["the learned potential PET-MAD, with D3's dispersion, relaxed 32 placings of 2 pairs of endings, and has a work of separation of 1.58 J/m² for this one", "CaSe ends, before relaxing and in one cell of its face, in CaSe, CaSe at 3.0 Å", "BaTiO₃ ends, before relaxing and in one cell of its face, in TiO₂, BaO at 2.0 Å"], "other_endings": ["in the same DFT with BaTiO₃ ending in BaO, TiO₂ at 2.0 Å, which ranks 0.56 J/m² behind: valence offset −1.80 eV, conduction offset −1.13 eV, dipole −2.69 eV and work of separation 0.96 J/m², with a bare ionisation energy of 4.16 eV for BaTiO₃ and O–Ca nearest across (its joined cell's furthest atom, of Ba, moved 0.22 Å)"], "bonding": "shortest distance across 2.56 Å (Ti–Se, the film's atom first); contacts within 1.17 times their covalent radii and 0.7 Å of both atoms' shortest: Ti–Se 5.7 per nm² at 2.56 Å, O–Ca 11.4 per nm² at 2.82 Å", "structure": {"cell_A": [[4.186, 0.0, 0.0], [0.0, 4.186, 0.0], [0.0, 0.0, 51.2]], "symbols": "Ca Se Ca Se Ca Se Ca Se Ca Se Ca Se Ca Se Ba O Ti O O Ba O Ti O O Ba O Ti O O Ba O Ti O O Ba O Ti O O", "substrate_atoms": 14, "positions_from_the_learned_potential_A": [[0.0, 4.19, 6.99], [2.09, 2.09, 6.87], [2.09, 2.09, 9.84], [4.18, 4.19, 9.88], [0.0, 0.0, 12.82], [2.09, 2.09, 12.82], [2.09, 2.09, 15.78], [0.0, 0.0, 15.78], [0.0, 0.0, 18.74], [2.09, 2.09, 18.74], [2.09, 2.1, 21.65], [0.0, 0.0, 21.73], [4.17, 0.02, 25.02], [2.12, 2.07, 24.5], [3.98, 0.22, 44.24], [2.08, 2.12, 44.33], [1.85, 2.35, 42.48], [4.17, 2.22, 42.47], [1.97, 0.03, 42.47], [4.01, 0.19, 40.49], [2.07, 2.14, 40.5], [1.84, 2.36, 38.58], [0.01, 2.19, 38.59], [1.96, 4.18, 38.59], [4.01, 0.18, 36.65], [2.06, 2.14, 36.65], [1.84, 2.36, 34.72], [0.01, 2.19, 34.72], [1.96, 4.18, 34.72], [4.01, 0.18, 32.78], [2.06, 2.14, 32.78], [1.84, 2.36, 30.87], [0.02, 2.21, 30.85], [1.99, 4.18, 30.85], [4.01, 0.19, 28.9], [2.07, 2.12, 28.92], [1.84, 2.35, 27.03], [0.04, 2.21, 26.96], [1.99, 4.16, 26.96]], "relaxed_positions_A": [[0.0, 4.19, 6.99], [2.09, 2.09, 6.87], [2.09, 2.09, 9.84], [4.18, 4.19, 9.88], [0.0, 0.0, 12.82], [2.09, 2.09, 12.82], [2.09, 2.09, 15.78], [0.0, 0.0, 15.78], [0.0, 0.0, 18.74], [2.09, 2.09, 18.74], [2.09, 2.1, 21.64], [-0.0, 0.0, 21.75], [4.18, 0.01, 24.97], [2.12, 2.07, 24.5], [3.99, 0.21, 44.24], [2.08, 2.11, 44.32], [1.85, 2.34, 42.48], [4.18, 2.21, 42.46], [1.98, 0.02, 42.46], [4.01, 0.18, 40.48], [2.07, 2.13, 40.5], [1.85, 2.35, 38.58], [0.02, 2.18, 38.58], [1.97, 4.17, 38.58], [4.02, 0.18, 36.64], [2.07, 2.13, 36.64], [1.85, 2.35, 34.71], [0.02, 2.18, 34.71], [1.97, 4.17, 34.71], [4.02, 0.18, 32.78], [2.07, 2.13, 32.78], [1.84, 2.35, 30.85], [0.02, 2.2, 30.85], [1.99, 4.17, 30.85], [4.01, 0.18, 28.89], [2.08, 2.12, 28.92], [1.84, 2.35, 27.03], [0.03, 2.21, 26.97], [1.98, 4.16, 26.97]], "largest_force_eV_per_A": 0.053}, "notes_on_the_results": {"warnings": ["In the slab of BaTiO₃, the elements' potentials have shifted from the bulk's by amounts that differ by 0.73 eV, and their mean places its edges."]}, "run_times": ["structure search with the learned potential PET-MAD and D3 (39 atoms): 108 s on 16 vCPUs (AMD EPYC).", "r²SCAN+rVV10 potentials and edges of a bulk crystal in our DFT code, 2 runs (2 to 5 atoms): 9 to 17 s each on 16 vCPUs (AMD EPYC, Intel Xeon).", "HSE06 band edges of a bulk crystal in our DFT code, 2 runs (2 to 5 atoms): 5 to 19 s each on 16 vCPUs (AMD EPYC, Intel Xeon).", "r²SCAN+rVV10 relaxation of a slab in our DFT code, 5 runs (14 to 39 atoms): 13 to 79 s each on 16 vCPUs (AMD EPYC, Intel Xeon).", "r²SCAN+rVV10 single point of a slab in our DFT code, 5 runs (14 to 39 atoms): 8 to 29 s each on 16 vCPUs (AMD EPYC, Intel Xeon)."]}